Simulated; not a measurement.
{"material": "P-4m2 AlInAs₂(100) [zincblende (110)] on I4/mmm Na₄OI₂(001)", "family": "junctions of semiconductors and insulators", "design": {"substrate": "Na4OI2", "film": "AlInAs2", "fit": 1}, "method": "One abrupt interface between two stoichiometric slabs in vacuum, at 0 K, with the film strained to the substrate. Indices are on the axes of each space group's standard setting. Each crystal was relaxed beforehand in r²SCAN+rVV10 in VASP. The learned potential PET-MAD ranked its faces and endings, and with D3 chose the arrangement, and but for magnetic metals and some other magnets set the film's thinning and inner displacements and each slab's far face, which DFT holds as they are. r²SCAN+rVV10 in our DFT code (PAW, 480 eV, dipole correction) relaxed up to 6 Å on each side of the interface, and the same atoms of each slab alone, for up to three pairs of endings. The values are those of the pair with the highest work of separation less the cost of its two cuts, which is the potential's less what the bare slabs gain in DFT. Band edges are those of the unstrained bulk crystals in HSE06, plus any spin–orbit shift from r²SCAN in VASP, lined up by the atoms' potentials in each slab's middle, and followed to the interface along any field there.", "check_against_measurements": {"summary": "The valence offsets were compared with published measurements on 103 pairs, whatever face was measured, and the conduction offsets on 40, many of them derived from measured gaps. They were 0.91 and 0.93 eV off (root mean square). Half of the valence offsets were within 0.38 eV, but 19 missed by over 1 eV, and the worst by 3.9 eV. Sorted afterwards, those with a face that is said to be made neutral by a partly filled plane, or with a warning of a field, did no better than predicting no change, and those with a gap of over 6 eV were about 1.2 eV off. The work and the dipole are unchecked. About a fifth of the library was added after this comparison: most of its magnets, ordered alloys and semimetals, every crystal of over 24 atoms, and those with Pr, Nd or a noble gas.", "properties": {"valence offset": {"bar": "missed, with a mean error in a change of 0.92 eV, against a bar of 0.35 and 1.76 for predicting no change", "least_change_taken_as_resolved": "0.95 eV"}, "conduction offset": {"bar": "missed, with a mean error in a change of 0.70 eV, against a bar of 0.35 and 1.42 for predicting no change", "least_change_taken_as_resolved": "0.95 eV"}}}, "known_limit": "Our DFT code often warns that a k-mesh, which is shifted off Γ, lacks the crystal's symmetry. For 107 bulk crystals with that warning, the HSE06 gaps were within 0.1 eV of VASP's. Its effect on the slabs is untested.", "warnings": ["Under this face, AlInAs₂'s ordered cell has planes with unlike shares of In and Al, where a random alloy's are alike. So its bare levels and the values belong to this ordering and ending, and needn't be the alloy's.", "AlInAs₂ is a small ordered cell, which stands for a crystal whose mixed atoms are usually disordered. Its gap and band edges may differ from a random one's by a few tenths of an eV.", "Nothing tests how far the two crystals would react in time, or whether this interface could be grown. Other faces, endings or oxygen contents can give very different values."], "substrate": {"formula": "Na4OI2", "space_group": "I4/mmm", "lattice_lengths_A": [4.601, 4.601, 15.753], "face": "(001)", "cells_in_the_ending": 1, "outer_planes_before_relaxing": "NaI, Na₂O at 2.4 Å", "on_the_relaxed_bare_face": "each element's outermost atom lies at a depth of 0.0 Å for I, 0.2 Å for Na and 2.4 Å for O", "hse06_gap_eV": 3.72, "r2scan_rvv10_gap_without_spin_orbit_coupling_eV": 3.06, "spin_orbit_coupling_included": true, "bare_ionisation_energy_eV": 5.36, "bare_electron_affinity_eV": 1.63}, "film": {"formula": "AlInAs2", "space_group": "P-4m2", "lattice_lengths_A": [4.14, 4.14, 5.898], "face": "(100)", "cells_in_the_ending": 1, "outer_planes_before_relaxing": "InAs, AlAs at 2.1 Å", "on_the_relaxed_bare_face": "each element's outermost atom lies at a depth of 0.0 Å for As, 0.7 Å for In and 2.1 Å for Al", "note": "The lattice lengths are the unstrained crystal's, and the bare levels the strained film's.", "hse06_gap_eV": 1.4, "r2scan_rvv10_gap_without_spin_orbit_coupling_eV": 1.22, "spin_orbit_coupling_included": true, "bare_ionisation_energy_eV": 5.41, "bare_electron_affinity_eV": 4.01}, "fit": "5 cells of AlInAs₂(100) on 6 of Na₄OI₂(001), with [02-1] along [2-10], in 127.0 Å² and 246 atoms; the film is strained by +4.7% and −0.6% in the plane and −1.7% along its normal", "values": {"valence_offset_eV": 0.37, "conduction_offset_eV": -1.96, "work_of_separation_J_per_m2": 0.19, "shortest_distance_across_A": 3.34, "interface_dipole_eV": 0.42, "alignment": "straddling (type I), with the lower conduction edge in AlInAs₂ and the higher valence edge in AlInAs₂"}, "standard_errors": {"work_of_separation_J_per_m2": 0.01, "valence_offset_eV": 0.1, "conduction_offset_eV": 0.1, "interface_dipole_eV": 0.05, "shortest_distance_across_A": 0.01}, "definitions": {"valence_offset_eV": "The film's valence edge less the substrate's.", "conduction_offset_eV": "The film's conduction edge less the substrate's.", "work_of_separation_J_per_m2": "The energy to part the interface into two relaxed slabs, with the film still strained.", "shortest_distance_across_A": "The shortest distance between an atom of the substrate and one of the film.", "interface_dipole_eV": "How far joining raises the film's levels against the substrate's, from where a common vacuum level puts them.", "standard_errors": "Rough allowances for tied endings, a field in a slab, charge in r²SCAN's bands or a semimetal's gap on the k-mesh. They aren't statistical, and leave out the method's own error."}, "search": ["the learned potential PET-MAD, with D3's dispersion, relaxed 32 placings of 2 pairs of endings, and has a work of separation of 0.20 J/m² for this one", "Na₄OI₂ ends, before relaxing and in one cell of its face, in NaI, Na₂O at 2.4 Å", "AlInAs₂ ends, before relaxing and in one cell of its face, in InAs, AlAs at 2.1 Å", "AlInAs₂'s indices are on its ordered cell's axes, and its (100) is the (110) face of its parent zincblende"], "other_endings": ["in the same DFT with AlInAs₂ ending in AlAs, InAs at 2.1 Å, which ranks 0.02 J/m² behind: valence offset +0.16 eV, conduction offset −2.16 eV, dipole +0.32 eV and work of separation 0.17 J/m², with a bare ionisation energy of 5.51 eV for AlInAs₂ and As–Na nearest across (its joined cell's furthest atom, of Al, moved 0.67 Å)", "another pair of endings ties with the first, in this ranking or in the potential's alone, so its values could have come first"], "bonding": "shortest distance across 3.34 Å (In–I, the film's atom first); contacts within 1.17 times their covalent radii and 0.7 Å of both atoms' shortest: none", "structure": {"cell_A": [[4.601, 9.203, 0.0], [-9.203, 9.203, 0.0], [0.0, 0.0, 60.48]], "symbols": "I Na Na Na O Na I I Na Na Na O Na I I Na Na Na O Na I I Na Na Na O Na I I Na Na Na O Na I I Na Na Na O Na I I Na Na Na O Na I I Na Na Na O Na I I Na Na Na O Na I I Na Na Na O Na I I Na Na Na O Na I I Na Na Na O Na I I Na Na Na O Na I I Na Na Na O Na I I Na Na Na O Na I I Na Na Na O Na I I Na Na Na O Na I I Na Na Na O Na I Al As In As Al As In As Al As In As Al As In As Al As In As Al As In As Al As In As Al As In As Al As In As Al As In As Al As In As Al As In As Al As In As Al As In As Al As In As Al As In As Al As In As Al As In As Al As In As Al As In As Al As In As Al As In As Al As In As Al As In As Al As In As Al As In As Al As In As Al As In As Al As In As Al As In As", "substrate_atoms": 126, "positions_from_the_learned_potential_A": [[-2.3, 6.9, 6.98], [0.0, 13.8, 7.17], [-2.29, 4.61, 9.4], [-4.61, 6.9, 9.4], [-4.6, 4.6, 9.41], [-4.6, 4.6, 11.65], [-2.3, 6.9, 11.8], [-4.6, 4.6, 14.87], [-2.3, 6.9, 15.02], [-4.6, 6.9, 17.27], [-2.3, 4.6, 17.27], [-2.3, 6.9, 17.27], [-2.3, 6.9, 19.53], [-4.6, 4.6, 19.68], [-2.3, 6.9, 22.75], [-4.6, 4.6, 22.9], [-2.29, 4.59, 25.18], [-4.61, 6.9, 25.23], [-4.57, 4.61, 25.15], [-0.02, 9.22, 27.34], [-2.36, 6.99, 27.64], [-2.3, 11.5, 6.98], [-4.6, 9.2, 7.17], [-2.29, 9.21, 9.4], [-4.61, 11.5, 9.4], [-4.6, 9.21, 9.41], [-4.6, 9.2, 11.65], [-2.3, 11.5, 11.8], [-4.6, 9.2, 14.87], [-2.3, 11.5, 15.02], [-4.6, 11.5, 17.27], [-2.3, 9.2, 17.27], [-2.3, 11.5, 17.27], [-2.3, 11.5, 19.53], [-4.6, 9.2, 19.68], [-2.3, 11.5, 22.75], [-4.6, 9.2, 22.9], [-2.32, 9.2, 25.14], [-4.62, 11.51, 25.13], [-4.63, 9.2, 25.15], [0.05, 13.72, 27.45], [-2.28, 11.51, 27.24], [-2.3, 16.1, 6.98], [-4.6, 13.8, 7.17], [-2.29, 13.81, 9.4], [-4.61, 16.11, 9.4], [-4.6, 13.81, 9.41], [-4.6, 13.8, 11.65], [-6.9, 6.9, 11.8], [-4.6, 13.8, 14.87], [-6.9, 6.9, 15.02], [-4.6, 16.1, 17.27], [-2.3, 13.8, 17.27], [-6.9, 6.9, 17.27], [-6.9, 6.9, 19.53], [-4.6, 13.8, 19.68], [-6.9, 6.9, 22.75], [-4.6, 13.8, 22.9], [-2.28, 13.81, 25.14], [-4.6, 16.1, 25.14], [-4.6, 13.82, 25.11], [-4.66, 9.26, 27.44], [-2.27, 16.01, 27.62], [-6.9, 11.5, 6.98], [-4.6, 18.4, 7.17], [-6.9, 9.21, 9.4], [-0.01, 2.3, 9.4], [-9.2, 9.21, 9.41], [0.0, 0.0, 11.65], [-6.9, 11.5, 11.8], [0.0, 0.0, 14.87], [-6.9, 11.5, 15.02], [-0.0, 2.3, 17.27], [-6.9, 9.2, 17.27], [-6.9, 11.5, 17.27], [-6.9, 11.5, 19.53], [0.0, 0.0, 19.68], [-6.9, 11.5, 22.75], [-9.2, 9.2, 22.9], [-6.9, 9.19, 25.17], [-0.0, 2.3, 25.2], [-9.18, 9.19, 25.15], [-4.59, 13.83, 27.34], [-6.91, 11.6, 27.48], [2.3, 6.9, 6.98], [0.0, 4.6, 7.17], [-6.9, 13.81, 9.4], [-0.01, 6.9, 9.4], [0.0, 4.6, 9.41], [-0.0, 4.6, 11.65], [2.3, 6.9, 11.8], [-0.0, 4.6, 14.87], [2.3, 6.9, 15.02], [0.0, 6.9, 17.27], [2.3, 4.6, 17.27], [2.3, 6.9, 17.27], [2.3, 6.9, 19.53], [-0.0, 4.6, 19.68], [2.3, 6.9, 22.75], [0.0, 4.6, 22.9], [2.29, 4.61, 25.15], [-0.01, 6.9, 25.14], [-0.02, 4.61, 25.15], [-4.58, 18.31, 27.43], [2.26, 6.9, 27.36], [2.3, 11.5, 6.98], [0.0, 9.2, 7.17], [2.31, 9.21, 9.4], [-0.01, 11.5, 9.4], [0.0, 9.21, 9.41], [-0.0, 9.2, 11.65], [-2.3, 2.3, 11.8], [-0.0, 9.2, 14.87], [-2.3, 2.3, 15.02], [0.0, 11.5, 17.27], [2.3, 9.2, 17.27], [-2.3, 2.3, 17.27], [-2.3, 2.3, 19.53], [-0.0, 9.2, 19.68], [-2.3, 2.3, 22.75], [0.0, 9.2, 22.9], [2.32, 9.19, 25.15], [0.01, 11.5, 25.12], [-0.0, 9.19, 25.11], [-0.01, 4.66, 27.46], [2.37, 11.4, 27.52], [-4.7, 15.59, 52.78], [-2.36, 15.51, 53.5], [-1.66, 14.12, 51.34], [3.68, 8.04, 51.19], [-4.87, 15.93, 49.17], [-2.39, 15.58, 49.22], [-1.65, 14.1, 47.16], [3.69, 8.01, 47.16], [-4.88, 15.94, 45.13], [-2.41, 15.6, 45.13], [-1.65, 14.1, 43.09], [3.69, 8.01, 43.09], [-4.88, 15.94, 41.06], [-2.41, 15.6, 41.06], [-1.65, 14.1, 39.02], [3.69, 8.01, 39.02], [-4.88, 15.94, 36.99], [-2.41, 15.6, 36.99], [-1.63, 14.09, 34.99], [3.7, 8.0, 34.95], [-4.86, 15.96, 32.87], [-2.41, 15.62, 32.94], [-1.5, 13.76, 31.41], [3.81, 7.89, 30.73], [1.75, 11.91, 52.78], [-0.52, 2.63, 53.5], [0.18, 1.24, 51.34], [-3.68, 4.36, 51.19], [-3.03, 3.04, 49.17], [-0.55, 2.7, 49.22], [0.19, 1.21, 47.16], [-3.67, 4.33, 47.16], [-3.03, 3.06, 45.13], [-0.56, 2.72, 45.13], [0.19, 1.21, 43.09], [-3.67, 4.33, 43.09], [-3.03, 3.06, 41.06], [-0.56, 2.72, 41.06], [0.19, 1.21, 39.02], [-3.67, 4.33, 39.02], [-3.03, 3.06, 36.99], [-0.56, 2.72, 36.99], [0.19, 1.21, 34.98], [-3.65, 4.3, 34.92], [-3.05, 3.06, 32.81], [-0.57, 2.74, 32.89], [0.41, 0.86, 31.41], [-3.65, 4.22, 30.7], [-5.62, 8.23, 52.78], [-3.28, 8.15, 53.5], [-2.58, 6.76, 51.34], [-6.44, 9.88, 51.19], [-5.79, 8.57, 49.17], [-3.31, 8.22, 49.22], [-2.57, 6.74, 47.16], [-6.43, 9.85, 47.16], [-5.8, 8.58, 45.13], [-3.33, 8.24, 45.13], [-2.57, 6.74, 43.09], [-6.43, 9.85, 43.09], [-5.8, 8.58, 41.06], [-3.33, 8.24, 41.06], [-2.57, 6.74, 39.02], [-6.43, 9.85, 39.02], [-5.8, 8.58, 36.99], [-3.33, 8.24, 36.99], [-2.57, 6.73, 34.97], [-6.42, 9.84, 34.95], [-5.77, 8.57, 32.89], [-3.31, 8.24, 32.88], [-2.4, 6.4, 31.28], [-6.33, 9.68, 30.77], [0.83, 4.54, 52.78], [-6.04, 13.67, 53.5], [-5.34, 12.28, 51.34], [0.0, 6.2, 51.19], [0.66, 4.89, 49.17], [-6.07, 13.74, 49.22], [-5.33, 12.26, 47.16], [0.01, 6.17, 47.16], [0.65, 4.9, 45.13], [-6.09, 13.76, 45.13], [-5.33, 12.26, 43.09], [0.01, 6.17, 43.09], [0.65, 4.9, 41.06], [-6.09, 13.76, 41.06], [-5.33, 12.26, 39.02], [0.01, 6.17, 39.02], [0.65, 4.9, 36.99], [-6.09, 13.76, 36.99], [-5.33, 12.26, 34.98], [0.02, 6.16, 34.95], [0.64, 4.92, 32.87], [-6.09, 13.79, 32.91], [-5.16, 11.87, 31.46], [0.09, 6.0, 30.73], [-1.93, 10.07, 52.78], [0.4, 9.99, 53.5], [1.1, 8.6, 51.34], [-2.76, 11.72, 51.19], [-2.11, 10.41, 49.17], [0.37, 10.06, 49.22], [1.11, 8.58, 47.16], [-2.75, 11.69, 47.16], [-2.11, 10.42, 45.13], [0.36, 10.08, 45.13], [1.11, 8.58, 43.09], [-2.75, 11.69, 43.09], [-2.11, 10.42, 41.06], [0.36, 10.08, 41.06], [1.11, 8.58, 39.02], [-2.75, 11.69, 39.02], [-2.11, 10.42, 36.99], [0.36, 10.08, 36.99], [1.11, 8.58, 34.97], [-2.74, 11.68, 34.97], [-2.12, 10.43, 32.91], [0.35, 10.08, 32.87], [1.33, 8.19, 31.36], [-2.7, 11.56, 30.82]], "relaxed_positions_A": [[-2.3, 6.9, 6.98], [0.0, 13.8, 7.17], [-2.29, 4.61, 9.4], [-4.61, 6.9, 9.4], [-4.6, 4.6, 9.41], [-4.6, 4.6, 11.65], [-2.3, 6.9, 11.8], [-4.6, 4.6, 14.87], [-2.3, 6.9, 15.02], [-4.6, 6.9, 17.27], [-2.3, 4.6, 17.27], [-2.3, 6.9, 17.27], [-2.3, 6.9, 19.53], [-4.6, 4.6, 19.68], [-2.3, 6.9, 22.75], [-4.6, 4.6, 22.9], [-2.3, 4.58, 25.15], [-4.62, 6.9, 25.22], [-4.56, 4.61, 25.17], [-0.01, 9.24, 27.35], [-2.4, 7.04, 27.87], [-2.3, 11.5, 6.98], [-4.6, 9.2, 7.17], [-2.29, 9.21, 9.4], [-4.61, 11.5, 9.4], [-4.6, 9.21, 9.41], [-4.6, 9.2, 11.65], [-2.3, 11.5, 11.8], [-4.6, 9.2, 14.87], [-2.3, 11.5, 15.02], [-4.6, 11.5, 17.27], [-2.3, 9.2, 17.27], [-2.3, 11.5, 17.27], [-2.3, 11.5, 19.53], [-4.6, 9.2, 19.68], [-2.3, 11.5, 22.75], [-4.6, 9.2, 22.9], [-2.32, 9.21, 25.14], [-4.61, 11.51, 25.13], [-4.63, 9.19, 25.17], [0.05, 13.72, 27.45], [-2.28, 11.51, 27.3], [-2.3, 16.1, 6.98], [-4.6, 13.8, 7.17], [-2.29, 13.81, 9.4], [-4.61, 16.11, 9.4], [-4.6, 13.81, 9.41], [-4.6, 13.8, 11.65], [-6.9, 6.9, 11.8], [-4.6, 13.8, 14.87], [-6.9, 6.9, 15.02], [-4.6, 16.1, 17.27], [-2.3, 13.8, 17.27], [-6.9, 6.9, 17.27], [-6.9, 6.9, 19.53], [-4.6, 13.8, 19.68], [-6.9, 6.9, 22.75], [-4.6, 13.8, 22.9], [-2.28, 13.82, 25.15], [-4.6, 16.1, 25.13], [-4.6, 13.82, 25.13], [-4.68, 9.27, 27.45], [-2.28, 16.0, 27.74], [-6.9, 11.5, 6.98], [-4.6, 18.4, 7.17], [-6.9, 9.21, 9.4], [-0.01, 2.3, 9.4], [-9.2, 9.21, 9.41], [0.0, 0.0, 11.65], [-6.9, 11.5, 11.8], [0.0, 0.0, 14.87], [-6.9, 11.5, 15.02], [0.0, 2.3, 17.27], [-6.9, 9.2, 17.27], [-6.9, 11.5, 17.27], [-6.9, 11.5, 19.53], [0.0, 0.0, 19.68], [-6.9, 11.5, 22.75], [-9.2, 9.2, 22.9], [-6.9, 9.2, 25.15], [-0.0, 2.3, 25.2], [-9.18, 9.19, 25.16], [-4.59, 13.83, 27.36], [-6.91, 11.61, 27.58], [2.3, 6.9, 6.98], [0.0, 4.6, 7.17], [-6.9, 13.81, 9.4], [-0.01, 6.9, 9.4], [0.0, 4.6, 9.41], [0.0, 4.6, 11.65], [2.3, 6.9, 11.8], [0.0, 4.6, 14.87], [2.3, 6.9, 15.02], [0.0, 6.9, 17.27], [2.3, 4.6, 17.27], [2.3, 6.9, 17.27], [2.3, 6.9, 19.53], [0.0, 4.6, 19.68], [2.3, 6.9, 22.75], [0.0, 4.6, 22.9], [2.28, 4.61, 25.16], [0.01, 6.9, 25.13], [-0.03, 4.62, 25.18], [-4.58, 18.31, 27.42], [2.25, 6.91, 27.43], [2.3, 11.5, 6.98], [0.0, 9.2, 7.17], [2.31, 9.21, 9.4], [-0.01, 11.5, 9.4], [0.0, 9.21, 9.41], [0.0, 9.2, 11.65], [-2.3, 2.3, 11.8], [0.0, 9.2, 14.87], [-2.3, 2.3, 15.02], [0.0, 11.5, 17.27], [2.3, 9.2, 17.27], [-2.3, 2.3, 17.27], [-2.3, 2.3, 19.53], [0.0, 9.2, 19.68], [-2.3, 2.3, 22.75], [0.0, 9.2, 22.9], [2.31, 9.2, 25.16], [0.01, 11.5, 25.12], [-0.01, 9.19, 25.13], [-0.02, 4.66, 27.47], [2.38, 11.41, 27.62], [-4.68, 15.57, 52.79], [-2.34, 15.5, 53.52], [-1.65, 14.11, 51.36], [3.7, 8.02, 51.2], [-4.85, 15.91, 49.19], [-2.38, 15.57, 49.23], [-1.64, 14.08, 47.18], [3.71, 8.0, 47.18], [-4.86, 15.92, 45.14], [-2.39, 15.59, 45.14], [-1.64, 14.08, 43.11], [3.71, 8.0, 43.11], [-4.86, 15.92, 41.07], [-2.39, 15.59, 41.07], [-1.64, 14.08, 39.04], [3.71, 8.0, 39.04], [-4.86, 15.92, 37.0], [-2.39, 15.59, 37.0], [-1.63, 14.07, 34.99], [3.7, 7.99, 34.97], [-4.86, 15.96, 32.9], [-2.4, 15.61, 32.95], [-1.51, 13.77, 31.38], [3.82, 7.88, 30.76], [1.76, 11.89, 52.79], [-0.5, 2.62, 53.52], [0.19, 1.23, 51.36], [-3.67, 4.34, 51.2], [-3.01, 3.03, 49.19], [-0.54, 2.68, 49.23], [0.2, 1.2, 47.18], [-3.65, 4.32, 47.18], [-3.02, 3.04, 45.14], [-0.55, 2.7, 45.14], [0.2, 1.2, 43.11], [-3.65, 4.32, 43.11], [-3.02, 3.04, 41.07], [-0.55, 2.7, 41.07], [0.2, 1.2, 39.04], [-3.65, 4.32, 39.04], [-3.02, 3.04, 37.0], [-0.55, 2.7, 37.0], [0.19, 1.2, 34.97], [-3.65, 4.29, 34.95], [-3.06, 3.06, 32.83], [-0.57, 2.73, 32.9], [0.41, 0.86, 31.4], [-3.65, 4.19, 30.72], [-5.6, 8.21, 52.79], [-3.26, 8.14, 53.52], [-2.57, 6.75, 51.36], [-6.43, 9.86, 51.2], [-5.77, 8.55, 49.19], [-3.3, 8.21, 49.23], [-2.56, 6.72, 47.18], [-6.42, 9.84, 47.18], [-5.78, 8.56, 45.14], [-3.31, 8.22, 45.14], [-2.56, 6.72, 43.11], [-6.42, 9.84, 43.11], [-5.78, 8.56, 41.07], [-3.31, 8.22, 41.07], [-2.56, 6.72, 39.04], [-6.42, 9.84, 39.04], [-5.78, 8.56, 37.0], [-3.31, 8.22, 37.0], [-2.57, 6.72, 34.95], [-6.42, 9.83, 34.97], [-5.76, 8.57, 32.91], [-3.29, 8.21, 32.87], [-2.4, 6.42, 31.16], [-6.32, 9.66, 30.79], [0.84, 4.53, 52.79], [-6.03, 13.66, 53.52], [-5.33, 12.27, 51.36], [0.01, 6.18, 51.2], [0.67, 4.87, 49.19], [-6.06, 13.73, 49.23], [-5.32, 12.24, 47.18], [0.03, 6.16, 47.18], [0.66, 4.88, 45.14], [-6.07, 13.74, 45.14], [-5.32, 12.24, 43.11], [0.03, 6.16, 43.11], [0.66, 4.88, 41.07], [-6.07, 13.74, 41.07], [-5.32, 12.24, 39.04], [0.03, 6.16, 39.04], [0.66, 4.88, 37.0], [-6.07, 13.74, 37.0], [-5.32, 12.25, 34.98], [0.02, 6.16, 34.98], [0.64, 4.91, 32.9], [-6.09, 13.78, 32.92], [-5.17, 11.87, 31.43], [0.12, 5.97, 30.76], [-1.92, 10.05, 52.79], [0.42, 9.98, 53.52], [1.11, 8.59, 51.36], [-2.75, 11.7, 51.2], [-2.09, 10.39, 49.19], [0.38, 10.05, 49.23], [1.12, 8.56, 47.18], [-2.73, 11.68, 47.18], [-2.1, 10.4, 45.14], [0.37, 10.06, 45.14], [1.12, 8.56, 43.11], [-2.73, 11.68, 43.11], [-2.1, 10.4, 41.07], [0.37, 10.06, 41.07], [1.12, 8.56, 39.04], [-2.73, 11.68, 39.04], [-2.1, 10.4, 37.0], [0.37, 10.06, 37.0], [1.11, 8.57, 34.96], [-2.73, 11.66, 34.99], [-2.13, 10.42, 32.92], [0.36, 10.06, 32.87], [1.33, 8.17, 31.35], [-2.7, 11.55, 30.83]], "largest_force_eV_per_A": 0.024}, "run_times": ["structure search with the learned potential PET-MAD and D3 (246 atoms): 507 s on 16 vCPUs (AMD EPYC).", "r²SCAN+rVV10 potentials and edges of a bulk crystal in our DFT code, 2 runs (4 to 7 atoms): 4 to 6 s each on 16 vCPUs (AMD EPYC, Intel Xeon).", "HSE06 band edges of a bulk crystal in our DFT code, 2 runs (4 to 7 atoms): 7 to 10 s each on 16 vCPUs (AMD EPYC).", "r²SCAN+rVV10 relaxation of a slab in our DFT code, 5 runs (120 to 246 atoms): 44 to 1,061 s each on 16 vCPUs (AMD EPYC).", "r²SCAN+rVV10 single point of a slab in our DFT code, 5 runs (120 to 246 atoms): 36 to 381 s each on 16 vCPUs (AMD EPYC)."]}